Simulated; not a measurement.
{"title": "Ordered monolayers of R–PO(OH)₂ (R = phenyl) on bare CoSi₂(111), ending in a Si–Co–Si trilayer", "method": "Plane-wave PAW DFT in VASP 6.6.1, at 0 K with no vibrations. rev-vdW-DF2 relaxed the structures, and r²SCAN+rVV10, optB88-vdW and BEEF-vdW are single points on those. The three vdW-DFs use VASP's recommended PAW datasets at 500 eV, and r²SCAN+rVV10 harder ones at 600 eV. The single points have real-space projectors, a dipole correction and on a metal a finer mesh of k-points than the relaxations. Smearing is Gaussian, of 0.15 eV on a metal and otherwise 0.03, and energies are extrapolated to none. At each density, rigid molecules with extended chains were packed from random starts, the learned potential PET-MAD-S with D3 relaxed and varied the best of those, and DFT relaxed the lowest few. The free molecule is the lowest of up to four conformers, with its chain extended. A second search on the potential began from the lowest arrangements of the heads and their protons that it had found with ethyl tails. Further searches started with a ring lying flat on the face, and at each density also with an upright molecule beside it. That one was free to leave the face.", "known_errors": "This kind of calculation missed our marks against measured monolayers, each of which was compared at its measured density, or else at the one with the lowest energy per molecule. For 33 layers the change of work function was off by 0.5 to 0.6 eV (69 to 87%, by the functional), mostly too negative, which is about as poor as guessing one value. Only 8 of those were measured from a clean face, and there rev-vdW-DF2 was off by 0.4 eV (56%). The tilts of 22 were off by 23° (109%), mostly too large. The thicknesses of 13 were off by 18%, and the densities of 18 by 19%, both mostly too small. The energies are unchecked. A second, harder search of 55 random layers found a packing over 0.1 eV lower for 3 of them, by up to 0.3 eV (16%). It moved their changes of work function, which depend strongly on the packing, by about 0.14 eV (12%) on average, and by up to 1.6 eV. Finer k-points moved 16 layers' energies by at most 0.02 eV (0.3% on average). The layer is a perfect crystal with at most three molecules in its cell, on a flat face. So small a cell can space the heads unevenly, which overstates a layer's crowding. A real layer has disordered chains, domains and pinholes, and may rebuild the face, as thiolates do on Cu, Ag and Au by binding adatoms. The search started from the stated form of the head, with acidic protons free to move, so another form may be lower. No barrier to forming the layer, or to its falling apart, was calculated. The energies leave out the entropy that a gas loses on binding, and any solvent, so they don't by themselves say which density forms. ", "face": {"name": "bare CoSi₂(111), ending in a Si–Co–Si trilayer", "made": "The slab was cut from the bulk crystal, with 3 Si–Co–Si trilayers. The lowest is held at the bulk's places. It keeps the lattice constants of r²SCAN+rVV10, and was relaxed again in each layer's own cell."}, "molecule": {"formula": "C₆H₇O₃P", "smiles": "OP(=O)(O)c1ccccc1", "R": "phenyl"}, "equation": "R–PO(OH)₂ → RPO₃H* + ½ H₂", "notation": "* marks what is on the face, and a negative energy is downhill from the clean face and the gas. A tilt is from the face's normal, and the thickness runs from the clean face's highest atom to each molecule's highest, both other than H, and is averaged over the cell's molecules. The change of work function is that of the vacuum level over the face, against that under the slab.", "layers": [{"molecules_per_nm²": 4.1, "area_per_molecule_Å²": 24.4, "molecules_in_the_cell": 2, "k_points": "6×6", "energy_of_the_equation_per_molecule_eV": {"rev-vdW-DF2": -2.37, "r²SCAN+rVV10": -2.73, "optB88-vdW": -2.44, "BEEF-vdW": -1.92}, "energy_per_area_in_rev-vdW-DF2_eV_per_nm²": -9.7, "change_of_work_function_eV": {"rev-vdW-DF2": -2.79, "r²SCAN+rVV10": -3.02, "optB88-vdW": -2.78, "BEEF-vdW": -2.75}, "work_function_of_the_clean_slab_eV": {"rev-vdW-DF2": 5.32, "r²SCAN+rVV10": 5.34, "optB88-vdW": 5.32, "BEEF-vdW": 5.37}, "tilt_of_each_tail_degrees": [7, 34], "thickness_Å": 6.5, "each_molecule's_bonds_to_the_face_Å": ["O–Si 1.80, O–Si 1.81, O–Si 1.86", "O–Si 1.80"], "packings_relaxed_with_the_potential": 240, "DFT's_other_packings_above_it_eV_per_molecule": [0.03, 0.08, 0.08, 0.15], "doubts": ["Some of these results are doubtful; see the notes after them."], "notes_on_the_results": {"doubts": ["A proton has passed between the cell's heads, which hold 0 and 2 acidic H, so the equation gives only their average form.", "One of the face's Co has moved by 1.0 Å under the layer, and the values include that change of the face."]}}, {"molecules_per_nm²": 3.28, "area_per_molecule_Å²": 30.5, "molecules_in_the_cell": 2, "k_points": "5×7", "energy_of_the_equation_per_molecule_eV": {"rev-vdW-DF2": -2.22, "r²SCAN+rVV10": -2.44, "optB88-vdW": -2.41, "BEEF-vdW": -1.91}, "energy_per_area_in_rev-vdW-DF2_eV_per_nm²": -7.3, "change_of_work_function_eV": {"rev-vdW-DF2": -1.57, "r²SCAN+rVV10": -1.69, "optB88-vdW": -1.55, "BEEF-vdW": -1.55}, "work_function_of_the_clean_slab_eV": {"rev-vdW-DF2": 5.32, "r²SCAN+rVV10": 5.34, "optB88-vdW": 5.31, "BEEF-vdW": 5.37}, "tilt_of_each_tail_degrees": [47, 35], "thickness_Å": 6.1, "each_molecule's_bonds_to_the_face_Å": ["O–Si 1.75", "O–Si 1.74, O–Si 1.74"], "packings_relaxed_with_the_potential": 236, "DFT's_other_packings_above_it_eV_per_molecule": [0.16, 0.18, 0.23], "doubts": ["Some of these results are doubtful; see the notes after them."], "notes_on_the_results": {"doubts": ["A proton has passed between the cell's heads, which hold 0 and 2 acidic H, so the equation gives only their average form."]}}], "between_the_densities": {"molecules_per_nm²_with_the_lowest_energy_per_molecule": {"rev-vdW-DF2": 4.1, "r²SCAN+rVV10": 4.1, "optB88-vdW": 4.1, "BEEF-vdW": 4.1}, "one_density_is_within_0.05_eV_of_the_lowest_in_every_method": true, "energy_of_each_added_molecule_eV": {"from 3.28 to 4.10 per nm²": {"rev-vdW-DF2": -3.0, "r²SCAN+rVV10": -3.9, "optB88-vdW": -2.6, "BEEF-vdW": -2.0}}, "note": "An added molecule's energy is a small difference between two layers, which magnifies their errors several times."}, "structure_of_one_layer": {"molecules_per_nm²": 4.1, "cell_Å": [[-7.506, 0.0, 0.0], [0.0, -6.5, 0.0], [0.0, 0.0, 36.0]], "atoms_Å": ["Si -1.88 -3.25 1.00 held", "Co -1.88 -1.08 1.77 held", "Si -3.75 -2.17 2.53 held", "Si -5.58 -1.08 4.05", "Co -7.50 -2.17 4.79", "Si -7.47 -0.02 5.35", "Si -4.41 -1.81 7.28", "Co -6.28 -2.87 7.94", "Si -6.36 -0.64 8.53", "Si -5.63 -3.25 1.00 held", "Co -5.63 -1.08 1.77 held", "Si 0.00 -2.17 2.53 held", "Si -1.92 -1.09 4.02", "Co -3.75 -2.20 5.00", "Si -3.75 -0.01 5.52", "Si -8.04 -1.81 7.10", "Co -2.49 -2.84 7.55", "Si -2.45 -0.69 8.44", "Si 0.00 0.00 1.00 held", "Co 0.00 -4.33 1.77 held", "Si -1.88 -5.42 2.53 held", "Si -3.75 -4.33 4.03", "Co -5.58 -5.38 4.97", "Si -5.70 -3.19 5.61", "Si -2.53 -5.03 7.15", "Co -4.41 0.39 7.68", "Si -4.28 -3.94 8.57", "Si -3.75 0.00 1.00 held", "Co -3.75 -4.33 1.77 held", "Si -5.63 -5.42 2.53 held", "Si -7.48 -4.34 4.03", "Co -1.86 -5.44 4.91", "Si -1.84 -3.26 5.42", "Si -6.26 -5.01 7.25", "Co -8.17 0.39 7.38", "Si -8.22 -4.00 8.50", "O -1.97 -0.52 10.18", "P -0.80 0.40 10.64", "O -0.96 1.88 10.18", "O 0.62 -0.20 10.26", "C -0.75 0.44 12.42", "C -0.24 -0.67 13.11", "C -0.08 -0.60 14.49", "C -0.43 0.56 15.19", "C -0.95 1.66 14.50", "C -1.11 1.61 13.12", "H 1.75 0.52 11.25", "H 0.06 -1.57 12.56", "H 0.34 -1.46 15.03", "H -0.29 0.61 16.27", "H -1.22 2.57 15.04", "H -1.48 2.48 12.56", "O -3.92 -3.87 10.33", "P -4.96 -3.93 11.48", "O -5.22 -5.42 11.91", "O -6.25 -3.17 11.07", "C -4.36 -3.16 12.96", "C -3.83 -1.86 12.87", "C -3.51 -1.17 14.04", "C -3.72 -1.76 15.29", "C -4.25 -3.05 15.38", "C -4.58 -3.75 14.22", "H -6.35 -3.02 9.97", "H -3.66 -1.40 11.89", "H -3.10 -0.16 13.97", "H -3.46 -1.21 16.19", "H -4.41 -3.51 16.35", "H -5.01 -4.76 14.28"]}, "run_times": ["rev-vdW-DF2 relaxation of a molecule in VASP, with the learned potential PET-MAD-S choosing the steps, 2 runs (17 atoms): 363 to 450 s each on 32 vCPUs (AMD EPYC, Intel Xeon).", "single points of a molecule in VASP, in rev-vdW-DF2, optB88-vdW, BEEF-vdW (17 atoms): 207 s on 32 vCPUs (Intel Xeon).", "single points of a molecule in VASP, in r²SCAN+rVV10 (17 atoms): 248 s on 32 vCPUs (AMD EPYC).", "rev-vdW-DF2 relaxation of a molecule in VASP, with the learned potential PET-MAD-S choosing the steps (2 atoms): 160 s on 8 vCPUs (AMD EPYC).", "single points of a molecule in VASP, in rev-vdW-DF2, optB88-vdW, BEEF-vdW (2 atoms): 206 s on 8 vCPUs (AMD EPYC).", "single points of a molecule in VASP, in r²SCAN+rVV10 (2 atoms): 183 s on 8 vCPUs (AMD EPYC).", "search over packings with the learned potential PET-MAD-S and D3, 17 runs (60 to 77 atoms): 314 to 792 s each on 32 vCPUs (AMD EPYC, Intel Xeon).", "rev-vdW-DF2 relaxation in VASP, with the learned potential PET-MAD-S choosing the steps, 9 runs (68 to 77 atoms): 1,484 to 13,015 s each on 32 vCPUs (AMD EPYC, Intel Xeon).", "rev-vdW-DF2 relaxation in VASP, with the learned potential PET-MAD-S choosing the steps, 5 runs (36 to 45 atoms): 1,293 to 4,352 s each on 16 vCPUs (AMD EPYC, Intel Xeon).", "single points in VASP, in rev-vdW-DF2, optB88-vdW, BEEF-vdW, 3 runs (68 to 77 atoms): 2,117 to 2,876 s each on 32 vCPUs (AMD EPYC).", "single points in VASP, in rev-vdW-DF2, optB88-vdW, BEEF-vdW, 3 runs (36 to 45 atoms): 2,497 to 4,440 s each on 16 vCPUs (AMD EPYC, Intel Xeon).", "single points in VASP, in r²SCAN+rVV10, 4 runs (36 to 77 atoms): 4,265 to 8,026 s each on 32 vCPUs (AMD EPYC).", "single points in VASP, in rev-vdW-DF2, with spin, 2 runs (68 to 77 atoms): 662 to 1,089 s each on 32 vCPUs (AMD EPYC)."]}